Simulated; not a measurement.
{"formula": "Ti4Mo5", "space_group": "C2/m", "property": "Bader charges", "method": {"name": "r²SCAN, with Bader's analysis of the density", "program": "our DFT code", "known_error": "In our tests on over 100 crystals, our DFT code's and VASP's mean charges of an element differed by 0.01 e in the median, and by about 0.3 e at most, in perchlorates, where our DFT code's match a calculation with all the electrons."}, "notes": ["Sites are numbered by element in the order of the structure's list, and are given only where an element's atoms differ by 0.05 e or more.", "A Bader charge is not an oxidation state: in a salt it's usually smaller, and in an alloy it also counts how the atoms share the space.", "Our own script averages the atoms' charges, and gives any maximum of the density on a bond between two like atoms of a non-metal or metalloid to those atoms.", "Electrons between the atoms, as in an electride, count as an atom's unless the density has a maximum there."], "structure": {"cell": {"a": 9.587, "b": 4.45, "c": 8.243, "beta": 125.77}, "sites": [["Ti", "4i", 0.3224, 0, 0.3327], ["Ti", "4i", 0.4385, 0, 0.7766], ["Mo", "2a", 0, 0, 0], ["Mo", "4i", 0.0975, 0, 0.4394], ["Mo", "4i", 0.2153, 0, 0.8936]], "relaxed_in": "r²SCAN", "starting_structure": "a guess, made by putting other elements into another crystal's structure, and relaxing or resizing it with learned potentials"}, "values": {"mean_charges_e": {"Ti": 1.08, "Mo": -0.87}, "charges_of_unlike_sites_e": {"Mo1": -0.89, "Mo2": -1.08, "Mo3": -0.65}, "mean_basin_volumes_Å3": {"Ti": 10.8, "Mo": 19.9}}, "ground_state": {"method": "r²SCAN", "program": "our DFT code", "energy_above_hull_meV_per_atom": 7, "magnetic_order": "none"}, "run_times": {"this_property": ["Our DFT code, r²SCAN single point with Bader charges (9 atoms, 648 k-points): 17 s on 16 vCPUs (AMD EPYC)."]}}